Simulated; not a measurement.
{"material": "Cmcm CaPtO₃(110) on P2/c InTaO₄(110)", "family": "junctions of semiconductors and insulators", "design": {"substrate": "InTaO4", "film": "CaPtO3", "fit": 1}, "method": "One abrupt interface between two stoichiometric slabs in vacuum, at 0 K, with the film strained to the substrate. Indices are on the axes of each space group's standard setting. Each crystal was relaxed beforehand in r²SCAN+rVV10 in VASP. The learned potential PET-MAD ranked its faces and endings, and with D3 chose the arrangement, and but for magnetic metals and some other magnets set the film's thinning and inner displacements and each slab's far face, which DFT holds as they are. r²SCAN+rVV10 in our DFT code (PAW, 480 eV, dipole correction) relaxed up to 6 Å on each side of the interface, and the same atoms of each slab alone, for up to three pairs of endings. The values are those of the pair with the highest work of separation less the cost of its two cuts, which is the potential's less what the bare slabs gain in DFT. That pair's bare film is then compared, by its shape, with a table, made once beforehand, of the substrates that this library's calculations relaxed for the same cut of its face. Here the most like of them lies clearly above the lowest in a cell that tiles this one, of those with no more paired anions. So the film is also started from that lowest slab, strained to fit, and relaxed and run in the same way as the search's. It ends 0.21 J/m² lower, so the work of separation, the film's bare levels and the dipole are that film's. The field that carries the film's band edges to the interface in the joined cell is still fitted with the search's own film. Band edges are those of the unstrained bulk crystals in HSE06, plus any spin–orbit shift, lined up by the atoms' potentials in each slab's middle, and followed to the interface along any field there. The spin–orbit shifts of InTaO₄ and CaPtO₃ are from r²SCAN in VASP.", "check_against_measurements": {"summary": "The valence offsets were compared with published measurements on 103 pairs, whatever face was measured, and the conduction offsets on 40, many of them derived from measured gaps. They were 0.91 and 0.93 eV off (root mean square). Half of the valence offsets were within 0.38 eV, but 19 missed by over 1 eV, and the worst by 3.9 eV. Sorted afterwards, those with a face that is said to be made neutral by a partly filled plane, or with a warning of a field, did no better than predicting no change, and those with a gap of over 6 eV were about 1.2 eV off. The work and the dipole are unchecked. About a fifth of the library was added after this comparison: most of its magnets, ordered alloys and semimetals, every crystal of over 24 atoms, and those with Pr, Nd or a noble gas.", "properties": {"valence offset": {"bar": "missed, with a mean error in a change of 0.92 eV, against a bar of 0.35 and 1.76 for predicting no change", "least_change_taken_as_resolved": "0.95 eV"}, "conduction offset": {"bar": "missed, with a mean error in a change of 0.70 eV, against a bar of 0.35 and 1.42 for predicting no change", "least_change_taken_as_resolved": "0.95 eV"}}}, "known_limit": "Our DFT code often warns that a k-mesh, which is shifted off Γ, lacks the crystal's symmetry. For 107 bulk crystals with that warning, the HSE06 gaps were within 0.1 eV of VASP's. Its effect on the slabs is untested.", "warnings": ["Nothing tests how far the two crystals would react in time, or whether this interface could be grown. Other faces, endings or oxygen contents can give very different values."], "caution": "Some of these results are doubtful; see the notes after them.", "substrate": {"formula": "InTaO4", "space_group": "P2/c", "lattice_lengths_A": [4.837, 5.782, 5.162], "face": "(110)", "cells_in_the_ending": 1, "outer_planes_before_relaxing": "InTaO₂, O₂ at 0.8 Å, O₂ at 2.0 Å, InTaO₂ at 2.7 Å", "on_the_relaxed_bare_face": "each element's outermost atom lies at a depth of 0.0 Å for O, 0.6 Å for In and 0.7 Å for Ta", "hse06_gap_eV": 5.32, "r2scan_rvv10_gap_without_spin_orbit_coupling_eV": 4.31, "spin_orbit_coupling_included": true, "bare_ionisation_energy_eV": 8.1, "bare_electron_affinity_eV": 2.79}, "film": {"formula": "CaPtO3", "space_group": "Cmcm", "lattice_lengths_A": [3.142, 9.849, 7.357], "face": "(110)", "cells_in_the_ending": 1, "outer_planes_before_relaxing": "O, O at 0.8 Å, Ca at 1.1 Å, Pt₂O at 1.8 Å (the cut goes through a plane of O₂, and leaves it partly filled, with O)", "on_the_relaxed_bare_face": "each element's outermost atom lies at a depth of 0.0 Å for O, 0.4 Å for Ca and 1.1 Å for Pt", "note": "The lattice lengths are the unstrained crystal's, and the bare levels the strained film's.", "hse06_gap_eV": 3.1, "r2scan_rvv10_gap_without_spin_orbit_coupling_eV": 1.64, "spin_orbit_coupling_included": true, "bare_ionisation_energy_eV": 6.27, "bare_electron_affinity_eV": 3.17}, "fit": "1 cell of CaPtO₃(110) on 1 of InTaO₄(110), with [1-10] along [001], in 38.9 Å² and 140 atoms; the film is strained by +2.7% and −0.3% in the plane and −0.2% along its normal", "values": {"valence_offset_eV": 1.34, "conduction_offset_eV": -0.88, "work_of_separation_J_per_m2": 2.67, "shortest_distance_across_A": 1.98, "interface_dipole_eV": -0.5, "alignment": "straddling (type I), with the lower conduction edge in CaPtO₃ and the higher valence edge in CaPtO₃"}, "standard_errors": {"valence_offset_eV": 0.2, "conduction_offset_eV": 0.2, "shortest_distance_across_A": 0.01, "interface_dipole_eV": 0.2}, "definitions": {"valence_offset_eV": "The film's valence edge less the substrate's.", "conduction_offset_eV": "The film's conduction edge less the substrate's.", "work_of_separation_J_per_m2": "The energy to part the interface into two relaxed slabs, with the film still strained.", "shortest_distance_across_A": "The shortest distance between an atom of the substrate and one of the film.", "interface_dipole_eV": "How far joining raises the film's levels against the substrate's, from where a common vacuum level puts them.", "standard_errors": "Rough allowances for tied endings or joined cells, a field in a slab, charge in r²SCAN's bands or a semimetal's gap on the k-mesh. They aren't statistical, and leave out the method's own error."}, "search": ["the learned potential PET-MAD, with D3's dispersion, relaxed 32 placings of 2 pairs of endings, and has a work of separation of 2.90 J/m² for this one, against its own bare slabs", "InTaO₄ ends, before relaxing and in one cell of its face, in InTaO₂, O₂ at 0.8 Å, O₂ at 2.0 Å, InTaO₂ at 2.7 Å", "CaPtO₃ ends, before relaxing and in one cell of its face, in O, O at 0.8 Å, Ca at 1.1 Å, Pt₂O at 1.8 Å (the cut goes through a plane of O₂, and leaves it partly filled, with O)"], "other_endings": ["with CaPtO₃ ending in O₂, Ca at 0.4 Å, Pt₂O at 1.0 Å, O at 1.4 Å, the search's own cells rank 0.04 J/m² behind in the same DFT, and that pair was taken no further", "another pair of endings ties with the first, in this ranking or in the potential's alone, so its values could have come first"], "bonding": "shortest distance across 1.98 Å (O–Ta, the film's atom first); contacts within 1.17 times their covalent radii and 0.7 Å of both atoms' shortest: O–Ta 2.6 per nm² at 1.98 Å, Pt–O 5.1 per nm² at 2.09–2.10 Å, O–In 5.1 per nm² at 2.13–2.30 Å, Ca–O 5.1 per nm² at 2.27–2.31 Å", "structure": {"cell_A": [[5.162, 0.0, 0.0], [-0.112, 7.537, 0.0], [0.0, 0.0, 56.0]], "symbols": "O O Ta In O O O O In Ta O O O O Ta In O O O O In Ta O O O O Ta In O O O O In Ta O O O O Ta In O O O O In Ta O O O O Ta In O O O O In Ta O O O O Ca O Pt Pt O Ca O O O O Ca O Pt Pt O Ca O O O O Ca O Pt Pt O Ca O O O O Ca O Pt Pt O Ca O O O O Ca O Pt Pt O Ca O O O O Ca O Pt Pt O Ca O O O O Ca O Pt Pt O Ca O O O O Ca O Pt Pt O Ca O O", "substrate_atoms": 60, "positions_from_the_learned_potential_A": [[1.81, 4.59, 6.62], [1.35, 1.1, 6.57], [1.33, 2.86, 7.29], [1.6, 6.63, 7.21], [4.77, 3.23, 7.71], [3.45, 7.23, 7.84], [2.21, 2.6, 8.91], [0.58, 6.27, 9.01], [4.05, 3.44, 9.64], [4.05, 7.19, 9.57], [4.89, 1.38, 9.82], [3.11, 5.31, 9.84], [2.5, 0.03, 10.62], [0.68, 3.96, 10.69], [1.46, 5.68, 10.88], [1.49, 1.87, 10.9], [4.99, 6.63, 11.42], [3.25, 2.86, 11.58], [2.21, 5.55, 12.61], [0.52, 1.78, 12.77], [3.98, 6.56, 13.28], [4.04, 2.77, 13.3], [4.79, 4.49, 13.49], [3.1, 0.88, 13.52], [2.4, 3.12, 14.36], [0.6, 7.04, 14.39], [1.46, 1.23, 14.59], [1.4, 4.98, 14.6], [4.98, 2.21, 15.12], [3.18, 5.99, 15.28], [2.21, 1.11, 16.32], [0.41, 4.89, 16.48], [3.98, 2.12, 16.99], [3.93, 5.87, 17.01], [4.79, 0.06, 17.2], [2.99, 3.98, 17.23], [2.29, 6.22, 18.07], [0.6, 2.61, 18.1], [1.35, 4.33, 18.3], [1.4, 0.54, 18.31], [4.87, 5.31, 18.83], [3.18, 1.55, 18.99], [2.09, 4.23, 20.03], [0.4, 0.46, 20.17], [3.88, 5.22, 20.68], [3.92, 1.4, 20.71], [4.65, 3.14, 20.91], [2.88, 7.06, 20.91], [2.27, 1.79, 21.75], [0.45, 5.69, 21.84], [1.26, 7.42, 22.02], [1.25, 3.63, 21.98], [4.86, 0.81, 22.57], [3.07, 4.57, 22.69], [2.07, 7.33, 23.64], [0.36, 3.61, 23.9], [3.99, 0.4, 24.45], [3.82, 4.31, 24.35], [4.65, 5.95, 25.2], [3.14, 2.51, 24.97], [2.85, 6.76, 49.43], [0.45, 2.69, 48.86], [4.47, 0.74, 48.73], [2.68, 4.17, 48.16], [1.96, 2.36, 47.74], [2.14, 6.12, 47.81], [1.3, 0.36, 47.66], [4.72, 4.04, 47.2], [3.74, 6.19, 46.64], [3.79, 1.84, 46.71], [1.31, 5.54, 45.91], [1.41, 2.37, 45.84], [0.3, 0.18, 45.58], [3.77, 3.97, 45.07], [3.11, 2.08, 44.79], [3.01, 5.85, 44.79], [2.38, 0.19, 44.57], [0.69, 4.0, 44.1], [4.74, 6.17, 43.7], [4.8, 1.76, 43.7], [2.3, 5.52, 42.92], [2.35, 2.39, 42.92], [1.25, 0.2, 42.56], [4.77, 3.97, 42.06], [4.05, 2.08, 41.82], [3.99, 5.85, 41.82], [3.34, 0.19, 41.58], [1.68, 3.96, 41.08], [0.53, 6.17, 40.72], [0.59, 1.76, 40.72], [3.25, 5.52, 39.94], [3.3, 2.39, 39.94], [2.21, 0.2, 39.58], [0.56, 3.97, 39.07], [5.0, 2.08, 38.83], [4.95, 5.85, 38.83], [4.29, 0.19, 38.6], [2.64, 3.96, 38.09], [1.48, 6.17, 37.73], [1.54, 1.76, 37.73], [4.21, 5.52, 36.95], [4.26, 2.39, 36.95], [3.16, 0.2, 36.59], [1.51, 3.97, 36.08], [0.8, 2.08, 35.85], [0.74, 5.85, 35.85], [0.08, 0.19, 35.61], [3.59, 3.96, 35.1], [2.44, 6.17, 34.75], [2.5, 1.76, 34.74], [-0.0, 5.52, 33.97], [0.05, 2.39, 33.96], [4.12, 0.2, 33.61], [2.47, 3.97, 33.1], [1.75, 2.08, 32.86], [1.69, 5.85, 32.86], [1.03, 0.19, 32.63], [4.55, 3.96, 32.12], [3.39, 6.17, 31.76], [3.45, 1.76, 31.76], [0.96, 5.5, 30.99], [1.0, 2.4, 30.98], [5.09, 0.18, 30.59], [3.43, 3.95, 30.09], [2.69, 2.06, 29.89], [2.66, 5.83, 29.9], [2.0, 0.17, 29.61], [0.32, 3.95, 29.06], [4.33, 6.18, 28.73], [4.37, 1.69, 28.78], [1.89, 5.45, 28.1], [1.94, 2.37, 28.02], [0.82, 7.52, 27.52], [4.36, 3.89, 26.94], [3.66, 1.99, 26.93], [3.45, 5.74, 26.89], [2.96, 0.11, 26.48], [1.21, 3.28, 25.98], [0.09, 1.32, 25.9], [2.34, 5.1, 25.39]], "relaxed_positions_A": [[1.81, 4.59, 6.62], [1.35, 1.1, 6.57], [1.33, 2.86, 7.29], [1.6, 6.63, 7.21], [4.77, 3.23, 7.71], [3.45, 7.23, 7.84], [2.21, 2.6, 8.91], [0.58, 6.27, 9.01], [4.05, 3.44, 9.64], [4.05, 7.19, 9.57], [4.89, 1.38, 9.82], [3.11, 5.31, 9.84], [2.5, 0.03, 10.62], [0.68, 3.96, 10.69], [1.46, 5.68, 10.88], [1.49, 1.87, 10.9], [4.99, 6.63, 11.42], [3.25, 2.86, 11.58], [2.21, 5.55, 12.61], [0.52, 1.78, 12.77], [3.98, 6.56, 13.28], [4.04, 2.77, 13.3], [4.79, 4.49, 13.49], [3.1, 0.88, 13.52], [2.4, 3.12, 14.36], [0.6, 7.04, 14.39], [1.46, 1.23, 14.59], [1.4, 4.98, 14.6], [4.98, 2.21, 15.12], [3.18, 5.99, 15.28], [2.21, 1.11, 16.32], [0.41, 4.89, 16.48], [3.98, 2.12, 16.99], [3.93, 5.87, 17.01], [4.79, 0.06, 17.2], [2.99, 3.98, 17.23], [2.29, 6.22, 18.07], [0.6, 2.61, 18.1], [1.35, 4.33, 18.3], [1.4, 0.54, 18.31], [4.87, 5.31, 18.83], [3.18, 1.55, 18.99], [2.08, 4.23, 20.03], [0.39, 0.45, 20.18], [3.88, 5.22, 20.68], [3.91, 1.39, 20.71], [4.65, 3.14, 20.91], [2.87, 7.06, 20.91], [2.27, 1.79, 21.76], [0.44, 5.69, 21.85], [1.25, 7.42, 22.03], [1.24, 3.63, 21.99], [4.86, 0.82, 22.58], [3.06, 4.57, 22.69], [2.06, 7.32, 23.66], [0.36, 3.6, 23.9], [3.98, 0.39, 24.46], [3.81, 4.3, 24.34], [4.65, 5.94, 25.2], [3.14, 2.51, 24.98], [2.86, 6.77, 49.43], [0.46, 2.7, 48.86], [4.49, 0.75, 48.72], [2.7, 4.18, 48.16], [1.98, 2.37, 47.74], [2.15, 6.13, 47.81], [1.32, 0.37, 47.66], [4.74, 4.05, 47.2], [3.76, 6.2, 46.64], [3.81, 1.85, 46.7], [1.33, 5.55, 45.91], [1.43, 2.38, 45.83], [0.31, 0.19, 45.58], [3.79, 3.98, 45.06], [3.12, 2.09, 44.79], [3.03, 5.86, 44.79], [2.39, 0.2, 44.57], [0.71, 4.02, 44.1], [4.75, 6.18, 43.7], [4.81, 1.77, 43.7], [2.31, 5.53, 42.92], [2.36, 2.41, 42.92], [1.27, 0.21, 42.56], [4.78, 3.98, 42.05], [4.07, 2.09, 41.82], [4.01, 5.86, 41.82], [3.35, 0.2, 41.58], [1.7, 3.97, 41.07], [0.54, 6.18, 40.72], [0.61, 1.77, 40.71], [3.27, 5.53, 39.94], [3.32, 2.41, 39.93], [2.22, 0.21, 39.58], [0.57, 3.98, 39.07], [5.02, 2.09, 38.83], [4.96, 5.86, 38.83], [4.3, 0.2, 38.59], [2.65, 3.97, 38.09], [1.5, 6.18, 37.73], [1.56, 1.77, 37.73], [4.22, 5.53, 36.95], [4.27, 2.41, 36.95], [3.18, 0.21, 36.59], [1.53, 3.98, 36.08], [0.81, 2.09, 35.84], [0.76, 5.86, 35.85], [0.1, 0.2, 35.61], [3.61, 3.97, 35.1], [2.45, 6.18, 34.74], [2.51, 1.77, 34.74], [0.01, 5.53, 33.96], [0.06, 2.41, 33.96], [4.13, 0.21, 33.6], [2.48, 3.98, 33.1], [1.77, 2.09, 32.86], [1.71, 5.86, 32.86], [1.05, 0.2, 32.62], [4.56, 3.97, 32.12], [3.41, 6.18, 31.76], [3.47, 1.77, 31.76], [0.98, 5.5, 30.99], [1.01, 2.42, 30.98], [5.1, 0.19, 30.6], [3.44, 3.96, 30.1], [2.7, 2.07, 29.89], [2.67, 5.84, 29.9], [2.01, 0.18, 29.62], [0.33, 3.96, 29.07], [4.34, 6.19, 28.74], [4.37, 1.69, 28.79], [1.9, 5.45, 28.11], [1.95, 2.4, 28.02], [0.82, 7.52, 27.56], [4.36, 3.9, 26.96], [3.65, 1.98, 26.94], [3.45, 5.74, 26.9], [2.94, 0.11, 26.5], [1.2, 3.25, 25.98], [0.08, 1.3, 25.92], [2.35, 5.08, 25.42]], "largest_force_eV_per_A": 0.031}, "notes_on_the_results": {"warnings": ["Alone, the slab of CaPtO₃ has states deep in its gap, as a face that isn't fully reconstructed does. Its bare levels, the dipole and the work may therefore be far from a real surface's, and so may the line-up where the crystals hardly bond.", "Alone, the slab of CaPtO₃ has rearranged, moving an atom of O by 2.7 Å. Its bare levels are that slab's, and the work is measured against it.", "The joined cell is the search's own, and wasn't started again from the lower bare film, so it may not be the lowest. A lower one would have a higher work, and could have another line-up and dipole.", "The comparison with measurements had each search's own bare slabs and joined cell, so it doesn't test a work that is found this way."]}, "run_times": ["structure search with the learned potential PET-MAD and D3 (140 atoms): 446 s on 16 vCPUs (AMD EPYC).", "r²SCAN+rVV10 potentials and edges of a bulk crystal in our DFT code, 2 runs (10 to 12 atoms): 5 s each on 16 vCPUs (AMD EPYC).", "HSE06 band edges of a bulk crystal in our DFT code, 2 runs (10 to 12 atoms): 6 to 8 s each on 16 vCPUs (AMD EPYC).", "r²SCAN+rVV10 relaxation of a slab in our DFT code, 5 runs (60 to 140 atoms): 92 to 483 s each on 16 vCPUs (AMD EPYC, Intel Xeon).", "r²SCAN+rVV10 single point of a slab in our DFT code, 5 runs (60 to 140 atoms): 53 to 254 s each on 16 vCPUs (AMD EPYC, Intel Xeon).", "r²SCAN+rVV10 relaxation of the film that starts from the table's slab in our DFT code (80 atoms): 123 s on 16 vCPUs (Intel Xeon).", "r²SCAN+rVV10 single point of the film that starts from the table's slab in our DFT code (80 atoms): 90 s on 16 vCPUs (Intel Xeon).", "HSE06 band edges of InTaO₄, at listed points and over the zone, in our DFT code (12 atoms): 13 s on 16 vCPUs (AMD EPYC).", "HSE06 band edges of CaPtO₃, at listed points and over the zone, in our DFT code (10 atoms): 29 s on 16 vCPUs (Intel Xeon)."]}